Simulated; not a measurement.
{"material": "C2/m Al₂O₃(100) on R3m InSe(0001)", "family": "junctions of semiconductors and insulators", "design": {"substrate": "InSe R3m", "film": "Al2O3 C2/m", "fit": 1}, "method": "One abrupt interface between two stoichiometric slabs in vacuum, at 0 K, with the film strained to the substrate. Indices are on the axes of each space group's standard setting. Each crystal was relaxed beforehand in r²SCAN+rVV10 in VASP. The learned potential PET-MAD ranked its faces and endings, and with D3 chose the arrangement, and but for magnetic metals and some other magnets set the film's thinning and inner displacements and each slab's far face, which DFT holds as they are. r²SCAN+rVV10 in our DFT code (PAW, 480 eV, dipole correction) relaxed up to 6 Å on each side of the interface, and the same atoms of each slab alone, for up to three pairs of endings. The values are those of the pair with the highest work of separation less the cost of its two cuts, which is the potential's less what the bare slabs gain in DFT. Band edges are those of the unstrained bulk crystals in HSE06, plus any spin–orbit shift from r²SCAN in VASP, lined up by the atoms' potentials in each slab's middle, and followed to the interface along any field there.", "check_against_measurements": {"summary": "The valence offsets were compared with published measurements on 103 pairs, whatever face was measured, and the conduction offsets on 40, many of them derived from measured gaps. They were 0.91 and 0.93 eV off (root mean square). Half of the valence offsets were within 0.38 eV, but 19 missed by over 1 eV, and the worst by 3.9 eV. Sorted afterwards, those with a face that is said to be made neutral by a partly filled plane, or with a warning of a field, did no better than predicting no change, and those with a gap of over 6 eV were about 1.2 eV off. The work and the dipole are unchecked. About a fifth of the library was added after this comparison: most of its magnets, ordered alloys and semimetals, every crystal of over 24 atoms, and those with Pr, Nd or a noble gas.", "properties": {"valence offset": {"bar": "missed, with a mean error in a change of 0.92 eV, against a bar of 0.35 and 1.76 for predicting no change", "least_change_taken_as_resolved": "0.95 eV"}, "conduction offset": {"bar": "missed, with a mean error in a change of 0.70 eV, against a bar of 0.35 and 1.42 for predicting no change", "least_change_taken_as_resolved": "0.95 eV"}}}, "known_limit": "Our DFT code often warns that a k-mesh, which is shifted off Γ, lacks the crystal's symmetry. For 107 bulk crystals with that warning, the HSE06 gaps were within 0.1 eV of VASP's. Its effect on the slabs is untested.", "warnings": ["Nothing tests how far the two crystals would react in time, or whether this interface could be grown. Other faces, endings or oxygen contents can give very different values."], "substrate": {"formula": "InSe", "space_group": "R3m", "lattice_lengths_A": [4.022, 4.022, 25.297], "face": "(0001)", "cells_in_the_ending": 1, "outer_planes_before_relaxing": "Se, In at 1.3 Å", "on_the_relaxed_bare_face": "each element's outermost atom lies at a depth of 0.0 Å for Se and 1.3 Å for In", "hse06_gap_eV": 1.12, "r2scan_rvv10_gap_without_spin_orbit_coupling_eV": 0.8, "spin_orbit_coupling_included": true, "bare_ionisation_energy_eV": 5.68, "bare_electron_affinity_eV": 4.56}, "film": {"formula": "Al2O3", "space_group": "C2/m", "lattice_lengths_A": [11.754, 2.903, 5.61], "face": "(100)", "cells_in_the_ending": 1, "outer_planes_before_relaxing": "AlO₂, Al at 0.9 Å, O₂ at 2.0 Å", "on_the_relaxed_bare_face": "each element's outermost atom lies at a depth of 0.0 Å for O and 0.3 Å for Al", "note": "The lattice lengths are the unstrained crystal's, and the bare levels the strained film's.", "hse06_gap_eV": 6.64, "r2scan_rvv10_gap_without_spin_orbit_coupling_eV": 5.57, "spin_orbit_coupling_included": false, "bare_ionisation_energy_eV": 7.94, "bare_electron_affinity_eV": 1.3}, "fit": "5 cells of Al₂O₃(100) on 6 of InSe(0001), with [02-1] along [1-210], in 84.1 Å² and 272 atoms; the film is strained by +4.3% and −1.0% in the plane and −1.7% along its normal", "values": {"valence_offset_eV": -2.22, "conduction_offset_eV": 3.3, "work_of_separation_J_per_m2": 0.26, "shortest_distance_across_A": 3.18, "interface_dipole_eV": 0.05, "alignment": "straddling (type I), with the lower conduction edge in InSe and the higher valence edge in InSe"}, "standard_errors": {}, "definitions": {"valence_offset_eV": "The film's valence edge less the substrate's.", "conduction_offset_eV": "The film's conduction edge less the substrate's.", "work_of_separation_J_per_m2": "The energy to part the interface into two relaxed slabs, with the film still strained.", "shortest_distance_across_A": "The shortest distance between an atom of the substrate and one of the film.", "interface_dipole_eV": "How far joining raises the film's levels against the substrate's, from where a common vacuum level puts them."}, "search": ["the learned potential PET-MAD, with D3's dispersion, relaxed 32 placings, and has a work of separation of 0.26 J/m² for this one", "InSe ends, before relaxing and in one cell of its face, in Se, In at 1.3 Å", "Al₂O₃ ends, before relaxing and in one cell of its face, in AlO₂, Al at 0.9 Å, O₂ at 2.0 Å"], "other_endings": [], "bonding": "shortest distance across 3.18 Å (O–Se, the film's atom first); contacts within 1.17 times their covalent radii and 0.7 Å of both atoms' shortest: none", "structure": {"cell_A": [[-8.044, 0.0, 0.0], [2.011, -10.449, 0.0], [0.0, 0.0, 60.48]], "symbols": "Se In In Se Se In In Se Se In In Se Se In In Se Se In In Se Se In In Se Se In In Se Se In In Se Se In In Se Se In In Se Se In In Se Se In In Se Se In In Se Se In In Se Se In In Se Se In In Se Se In In Se Se In In Se O O Al Al O O Al Al O O O O Al Al O O Al Al O O O O Al Al O O Al Al O O O O Al Al O O Al Al O O O O Al Al O O Al Al O O O O Al Al O O Al Al O O O O Al Al O O Al Al O O O O Al Al O O Al Al O O O O Al Al O O Al Al O O O O Al Al O O Al Al O O O O Al Al O O Al Al O O O O Al Al O O Al Al O O O O Al Al O O Al Al O O O O Al Al O O Al Al O O O O Al Al O O Al Al O O O O Al Al O O Al Al O O O O Al Al O O Al Al O O O O Al Al O O Al Al O O O O Al Al O O Al Al O O O O Al Al O O Al Al O O", "substrate_atoms": 72, "positions_from_the_learned_potential_A": [[-2.01, -3.48, 7.28], [-4.02, -4.64, 8.55], [-4.02, -4.64, 11.34], [-0.0, -6.97, 12.61], [-4.02, -4.64, 15.72], [-2.01, -5.81, 16.99], [-2.01, -5.81, 19.78], [-4.02, -4.64, 21.05], [-2.01, -5.81, 24.15], [-4.02, -6.97, 25.42], [-6.05, -3.46, 28.23], [-2.01, -5.82, 29.45], [-2.01, -10.44, 7.28], [-6.03, -1.15, 8.55], [-6.03, -1.16, 11.34], [-2.01, -3.48, 12.61], [-6.03, -1.16, 15.72], [-4.02, -2.32, 16.99], [-4.02, -2.32, 19.78], [-6.03, -1.16, 21.05], [-4.02, -2.32, 24.15], [-6.03, -3.48, 25.43], [-0.01, -0.02, 28.23], [-4.02, -2.31, 29.47], [-6.03, -3.48, 7.28], [0.0, -4.64, 8.55], [-0.0, -4.64, 11.34], [-4.02, -6.97, 12.61], [-0.0, -4.64, 15.72], [-6.03, -5.81, 16.99], [-6.03, -5.81, 19.78], [-0.0, -4.64, 21.05], [-6.03, -5.81, 24.15], [-0.0, -6.97, 25.42], [-2.0, -3.48, 28.21], [-6.04, -5.81, 29.43], [-6.03, -10.44, 7.28], [-2.01, -1.15, 8.55], [-2.01, -1.16, 11.34], [-6.03, -3.48, 12.61], [-2.01, -1.16, 15.72], [0.0, -2.32, 16.99], [-0.0, -2.32, 19.78], [-2.01, -1.16, 21.05], [-0.0, -2.32, 24.15], [-2.01, -3.48, 25.41], [-1.99, -10.45, 28.21], [-0.0, -2.32, 29.51], [0.0, -6.96, 7.28], [-2.01, -8.12, 8.55], [-2.01, -8.13, 11.34], [2.01, -10.45, 12.61], [-2.01, -8.13, 15.72], [0.0, -9.29, 16.99], [-0.0, -9.29, 19.78], [-2.01, -8.13, 21.05], [-0.0, -9.29, 24.15], [-2.01, -10.45, 25.42], [-4.02, -6.98, 28.21], [0.0, -9.3, 29.5], [-4.02, -6.96, 7.28], [-6.03, -8.12, 8.55], [-6.03, -8.13, 11.34], [-2.01, -10.45, 12.61], [-6.03, -8.13, 15.72], [-4.02, -9.29, 16.99], [-4.02, -9.29, 19.78], [-6.03, -8.13, 21.05], [-4.02, -9.29, 24.15], [2.01, -10.45, 25.43], [-0.01, -6.99, 28.2], [-4.02, -9.32, 29.46], [-3.72, -9.67, 53.2], [0.04, -1.62, 53.18], [-1.85, -1.47, 52.94], [-6.86, -0.42, 52.43], [-5.84, -9.81, 51.42], [-1.87, -1.48, 51.13], [-0.83, -2.5, 50.17], [-5.91, -9.89, 49.55], [-7.76, -1.33, 49.44], [-3.95, -9.93, 49.35], [-5.8, -9.77, 47.62], [-1.98, -9.99, 47.5], [-3.84, -9.8, 47.45], [-0.86, -0.47, 46.74], [0.19, -1.47, 45.76], [-3.92, -9.89, 45.6], [-4.88, -8.81, 44.62], [0.1, -1.57, 43.92], [-1.76, -1.37, 43.87], [-5.98, -1.59, 43.74], [0.22, -1.43, 42.01], [-4.0, -10.01, 41.89], [-5.87, -9.82, 41.84], [-0.88, -2.58, 41.13], [-1.84, -1.49, 40.15], [-5.95, -9.91, 39.99], [-6.91, -0.46, 39.01], [-3.93, -7.85, 38.31], [-3.79, -9.75, 38.26], [0.04, -1.61, 38.14], [-1.82, -1.45, 36.4], [-6.05, -1.69, 36.3], [0.14, -1.49, 36.21], [-4.93, -8.9, 35.58], [-3.9, -9.91, 34.6], [0.07, -1.57, 34.33], [-6.95, -2.61, 33.32], [-3.93, -9.91, 32.77], [-5.81, -1.42, 32.55], [-2.05, -10.07, 32.52], [-5.73, -7.59, 53.2], [0.04, -9.98, 53.18], [-1.85, -9.83, 52.94], [1.18, -8.78, 52.43], [0.19, -7.72, 51.42], [-1.87, -9.84, 51.13], [-2.84, -0.41, 50.17], [0.13, -7.8, 49.55], [0.28, -9.69, 49.44], [-5.96, -7.84, 49.35], [0.23, -7.68, 47.62], [-3.99, -7.9, 47.5], [-5.85, -7.71, 47.45], [-0.86, -8.83, 46.74], [0.19, -9.83, 45.76], [-5.93, -7.8, 45.6], [1.15, -6.72, 44.62], [0.1, -9.93, 43.92], [-1.76, -9.73, 43.87], [-5.98, -9.95, 43.74], [0.22, -9.79, 42.01], [-6.01, -7.92, 41.89], [0.17, -7.73, 41.84], [-2.89, -0.49, 41.13], [-1.84, -9.85, 40.15], [0.08, -7.82, 39.99], [1.13, -8.82, 39.01], [-5.95, -5.76, 38.31], [-5.8, -7.66, 38.26], [0.04, -9.97, 38.14], [-1.82, -9.82, 36.4], [-6.05, -10.05, 36.3], [0.14, -9.86, 36.21], [1.1, -6.8, 35.6], [-5.92, -7.83, 34.63], [0.07, -9.93, 34.32], [-0.92, -0.52, 33.32], [-5.94, -7.82, 32.82], [-5.81, -9.77, 32.56], [-4.07, -7.96, 32.55], [-3.72, -1.32, 53.2], [-6.0, -3.71, 53.18], [0.17, -3.56, 52.94], [-4.85, -2.51, 52.43], [-5.84, -1.45, 51.42], [0.15, -3.57, 51.13], [-6.87, -4.58, 50.17], [-5.91, -1.53, 49.55], [-5.75, -3.42, 49.44], [-3.95, -1.57, 49.35], [-5.8, -1.41, 47.62], [-1.98, -1.63, 47.5], [-3.84, -1.44, 47.45], [-6.9, -2.56, 46.74], [-5.85, -3.56, 45.76], [-3.92, -1.53, 45.6], [-4.88, -0.45, 44.62], [-5.93, -3.66, 43.92], [0.25, -3.46, 43.87], [-3.97, -3.68, 43.74], [-5.82, -3.52, 42.01], [-4.0, -1.65, 41.89], [-5.87, -1.46, 41.84], [-6.91, -4.67, 41.13], [0.17, -3.58, 40.15], [-5.95, -1.55, 39.99], [-4.9, -2.55, 39.01], [-1.92, -9.94, 38.31], [-3.79, -1.39, 38.26], [-6.0, -3.7, 38.14], [0.2, -3.53, 36.41], [-4.04, -3.78, 36.31], [-5.9, -3.58, 36.22], [-4.93, -0.53, 35.57], [-3.9, -1.55, 34.6], [-5.96, -3.65, 34.34], [-4.94, -4.7, 33.36], [-3.93, -1.57, 32.77], [-3.79, -3.52, 32.59], [-2.05, -1.72, 32.53], [-1.71, -3.41, 53.2], [-3.99, -5.8, 53.18], [-5.87, -5.65, 52.94], [-2.84, -4.6, 52.43], [-3.83, -3.54, 51.42], [-5.89, -5.66, 51.13], [-4.86, -6.67, 50.17], [-3.89, -3.62, 49.55], [-3.74, -5.51, 49.44], [-1.94, -3.66, 49.35], [-3.79, -3.5, 47.62], [0.04, -3.72, 47.5], [-1.83, -3.53, 47.45], [-4.89, -4.65, 46.74], [-3.84, -5.65, 45.76], [-1.91, -3.62, 45.6], [-2.87, -2.54, 44.62], [-3.92, -5.75, 43.92], [-5.78, -5.55, 43.87], [-1.96, -5.77, 43.74], [-3.8, -5.61, 42.01], [-1.99, -3.74, 41.89], [-3.86, -3.55, 41.84], [-4.9, -6.76, 41.13], [-5.86, -5.67, 40.15], [-3.94, -3.64, 39.99], [-2.89, -4.64, 39.01], [-1.92, -1.58, 38.31], [-1.78, -3.48, 38.26], [-3.99, -5.79, 38.14], [-5.83, -5.63, 36.41], [-2.03, -5.88, 36.31], [-3.88, -5.67, 36.22], [-2.93, -2.61, 35.58], [-1.88, -3.63, 34.63], [-3.95, -5.76, 34.36], [-2.93, -6.79, 33.35], [-1.91, -3.66, 32.82], [-1.78, -5.59, 32.62], [-0.03, -3.81, 32.55], [0.3, -5.5, 53.2], [-1.98, -7.89, 53.18], [-3.86, -7.74, 52.94], [-0.83, -6.69, 52.43], [-1.82, -5.63, 51.42], [-3.88, -7.75, 51.13], [-2.84, -8.76, 50.17], [-1.88, -5.71, 49.55], [-1.73, -7.6, 49.44], [0.07, -5.75, 49.35], [-1.78, -5.59, 47.62], [-6.0, -5.81, 47.5], [0.18, -5.62, 47.45], [-2.87, -6.74, 46.74], [-1.83, -7.74, 45.76], [0.1, -5.71, 45.6], [-0.86, -4.63, 44.62], [-1.91, -7.84, 43.92], [-3.77, -7.64, 43.87], [0.05, -7.86, 43.74], [-1.79, -7.7, 42.01], [0.02, -5.83, 41.89], [-1.84, -5.64, 41.84], [-2.89, -8.85, 41.13], [-3.85, -7.76, 40.15], [-1.93, -5.73, 39.99], [-0.88, -6.73, 39.01], [0.09, -3.67, 38.31], [0.24, -5.57, 38.26], [-1.98, -7.88, 38.14], [-3.82, -7.73, 36.4], [-0.02, -7.97, 36.31], [-1.87, -7.77, 36.22], [-0.91, -4.71, 35.6], [0.12, -5.73, 34.64], [-1.94, -7.85, 34.34], [-0.92, -8.88, 33.32], [0.1, -5.74, 32.84], [0.23, -7.67, 32.57], [-6.07, -5.89, 32.6]], "relaxed_positions_A": [[-2.01, -3.48, 7.28], [-4.02, -4.64, 8.55], [-4.02, -4.64, 11.34], [0.0, -6.97, 12.61], [-4.02, -4.64, 15.72], [-2.01, -5.81, 16.99], [-2.01, -5.81, 19.78], [-4.02, -4.64, 21.05], [-2.01, -5.81, 24.15], [-4.02, -6.97, 25.41], [-6.04, -3.46, 28.21], [-2.01, -5.81, 29.44], [-2.01, -10.44, 7.28], [-6.03, -1.15, 8.55], [-6.03, -1.16, 11.34], [-2.01, -3.48, 12.61], [-6.03, -1.16, 15.72], [-4.02, -2.32, 16.99], [-4.02, -2.32, 19.78], [-6.03, -1.16, 21.05], [-4.02, -2.32, 24.15], [-6.03, -3.48, 25.42], [-0.01, -0.01, 28.21], [-4.02, -2.31, 29.47], [-6.03, -3.48, 7.28], [0.0, -4.64, 8.55], [0.0, -4.64, 11.34], [-4.02, -6.97, 12.61], [0.0, -4.64, 15.72], [-6.03, -5.81, 16.99], [-6.03, -5.81, 19.78], [0.0, -4.64, 21.05], [-6.03, -5.81, 24.15], [-0.0, -6.97, 25.41], [-2.0, -3.47, 28.2], [-6.04, -5.81, 29.43], [-6.03, -10.44, 7.28], [-2.01, -1.15, 8.55], [-2.01, -1.16, 11.34], [-6.03, -3.48, 12.61], [-2.01, -1.16, 15.72], [0.0, -2.32, 16.99], [0.0, -2.32, 19.78], [-2.01, -1.16, 21.05], [0.0, -2.32, 24.15], [-2.01, -3.48, 25.41], [-1.99, -10.44, 28.2], [-0.0, -2.32, 29.5], [0.0, -6.96, 7.28], [-2.01, -8.12, 8.55], [-2.01, -8.13, 11.34], [2.01, -10.45, 12.61], [-2.01, -8.13, 15.72], [0.0, -9.29, 16.99], [0.0, -9.29, 19.78], [-2.01, -8.13, 21.05], [0.0, -9.29, 24.15], [-2.01, -10.45, 25.42], [-4.02, -6.98, 28.19], [0.0, -9.29, 29.49], [-4.02, -6.96, 7.28], [-6.03, -8.12, 8.55], [-6.03, -8.13, 11.34], [-2.01, -10.45, 12.61], [-6.03, -8.13, 15.72], [-4.02, -9.29, 16.99], [-4.02, -9.29, 19.78], [-6.03, -8.13, 21.05], [-4.02, -9.29, 24.15], [2.01, -10.45, 25.42], [-0.0, -6.99, 28.18], [-4.02, -9.31, 29.46], [-3.72, -9.68, 53.21], [0.03, -1.62, 53.19], [-1.85, -1.47, 52.95], [-6.87, -0.43, 52.43], [-5.85, -9.82, 51.42], [-1.87, -1.48, 51.14], [-0.84, -2.5, 50.17], [-5.91, -9.9, 49.55], [-7.76, -1.34, 49.45], [-3.96, -9.94, 49.35], [-5.8, -9.78, 47.62], [-1.98, -10.0, 47.5], [-3.84, -9.8, 47.45], [-0.87, -0.47, 46.75], [0.18, -1.48, 45.77], [-3.93, -9.9, 45.61], [-4.89, -8.81, 44.63], [0.1, -1.57, 43.92], [-1.76, -1.38, 43.87], [-5.99, -1.59, 43.75], [0.21, -1.44, 42.01], [-4.01, -10.01, 41.9], [-5.87, -9.82, 41.84], [-0.88, -2.58, 41.14], [-1.85, -1.5, 40.16], [-5.95, -9.91, 40.0], [-6.92, -0.47, 39.02], [-3.94, -7.86, 38.31], [-3.79, -9.76, 38.26], [0.03, -1.61, 38.14], [-1.82, -1.45, 36.4], [-6.05, -1.69, 36.3], [0.14, -1.49, 36.21], [-4.93, -8.9, 35.59], [-3.9, -9.91, 34.6], [0.07, -1.57, 34.34], [-6.95, -2.61, 33.33], [-3.93, -9.91, 32.78], [-5.81, -1.42, 32.56], [-2.05, -10.07, 32.54], [-5.73, -7.59, 53.21], [0.03, -9.98, 53.19], [-1.85, -9.83, 52.95], [1.18, -8.78, 52.43], [0.19, -7.73, 51.42], [-1.87, -9.84, 51.14], [-2.85, -0.41, 50.17], [0.12, -7.81, 49.55], [0.28, -9.7, 49.45], [-5.97, -7.85, 49.35], [0.23, -7.69, 47.62], [-3.99, -7.91, 47.5], [-5.85, -7.71, 47.45], [-0.87, -8.83, 46.75], [0.18, -9.84, 45.77], [-5.94, -7.81, 45.61], [1.15, -6.72, 44.63], [0.1, -9.93, 43.92], [-1.76, -9.74, 43.87], [-5.99, -9.95, 43.75], [0.21, -9.79, 42.01], [-6.02, -7.92, 41.9], [0.16, -7.73, 41.84], [-2.89, -0.49, 41.14], [-1.85, -9.85, 40.16], [0.08, -7.82, 40.0], [1.13, -8.83, 39.02], [-5.95, -5.77, 38.31], [-5.8, -7.67, 38.26], [0.03, -9.97, 38.14], [-1.82, -9.82, 36.4], [-6.05, -10.06, 36.3], [0.14, -9.86, 36.21], [1.1, -6.8, 35.61], [-5.92, -7.82, 34.63], [0.07, -9.93, 34.34], [-0.92, -0.52, 33.32], [-5.94, -7.82, 32.82], [-5.81, -9.77, 32.57], [-4.07, -7.96, 32.57], [-3.72, -1.32, 53.21], [-6.0, -3.71, 53.19], [0.16, -3.56, 52.95], [-4.85, -2.52, 52.43], [-5.85, -1.46, 51.42], [0.14, -3.57, 51.14], [-6.87, -4.59, 50.17], [-5.91, -1.54, 49.55], [-5.75, -3.43, 49.45], [-3.96, -1.58, 49.35], [-5.8, -1.42, 47.62], [-1.98, -1.64, 47.5], [-3.84, -1.44, 47.45], [-6.9, -2.56, 46.75], [-5.85, -3.57, 45.77], [-3.93, -1.54, 45.61], [-4.89, -0.45, 44.63], [-5.93, -3.66, 43.92], [0.25, -3.47, 43.87], [-3.97, -3.68, 43.75], [-5.82, -3.53, 42.01], [-4.01, -1.65, 41.9], [-5.87, -1.46, 41.84], [-6.92, -4.67, 41.14], [0.17, -3.58, 40.16], [-5.95, -1.55, 40.0], [-4.9, -2.56, 39.02], [-1.93, -9.95, 38.31], [-3.79, -1.4, 38.26], [-6.0, -3.7, 38.14], [0.2, -3.54, 36.41], [-4.04, -3.78, 36.31], [-5.89, -3.58, 36.22], [-4.93, -0.53, 35.57], [-3.9, -1.55, 34.6], [-5.96, -3.65, 34.35], [-4.94, -4.7, 33.36], [-3.93, -1.57, 32.78], [-3.79, -3.52, 32.6], [-2.05, -1.72, 32.55], [-1.71, -3.41, 53.21], [-3.99, -5.8, 53.19], [-5.87, -5.65, 52.95], [-2.84, -4.6, 52.43], [-3.84, -3.55, 51.42], [-5.89, -5.66, 51.14], [-4.86, -6.68, 50.17], [-3.9, -3.63, 49.55], [-3.74, -5.52, 49.45], [-1.94, -3.67, 49.35], [-3.79, -3.51, 47.62], [0.03, -3.73, 47.5], [-1.83, -3.53, 47.45], [-4.89, -4.65, 46.75], [-3.84, -5.66, 45.77], [-1.91, -3.63, 45.61], [-2.88, -2.54, 44.63], [-3.92, -5.75, 43.92], [-5.79, -5.56, 43.87], [-1.96, -5.77, 43.75], [-3.81, -5.62, 42.01], [-2.0, -3.74, 41.9], [-3.86, -3.55, 41.84], [-4.91, -6.76, 41.14], [-5.87, -5.67, 40.16], [-3.94, -3.64, 40.0], [-2.89, -4.65, 39.02], [-1.93, -1.59, 38.31], [-1.78, -3.49, 38.26], [-3.99, -5.79, 38.14], [-5.83, -5.63, 36.41], [-2.03, -5.88, 36.32], [-3.88, -5.67, 36.23], [-2.93, -2.61, 35.59], [-1.89, -3.63, 34.64], [-3.95, -5.76, 34.37], [-2.93, -6.79, 33.36], [-1.91, -3.66, 32.83], [-1.78, -5.59, 32.63], [-0.04, -3.81, 32.57], [0.3, -5.5, 53.21], [-1.98, -7.89, 53.19], [-3.86, -7.74, 52.95], [-0.83, -6.69, 52.43], [-1.83, -5.64, 51.42], [-3.88, -7.75, 51.14], [-2.85, -8.77, 50.17], [-1.89, -5.72, 49.55], [-1.73, -7.61, 49.45], [0.07, -5.76, 49.35], [-1.78, -5.6, 47.62], [-6.0, -5.82, 47.5], [0.18, -5.62, 47.45], [-2.88, -6.74, 46.75], [-1.83, -7.75, 45.77], [0.1, -5.72, 45.61], [-0.87, -4.63, 44.63], [-1.91, -7.84, 43.92], [-3.77, -7.65, 43.87], [0.05, -7.86, 43.75], [-1.8, -7.7, 42.01], [0.02, -5.83, 41.9], [-1.85, -5.64, 41.84], [-2.89, -8.85, 41.14], [-3.86, -7.76, 40.16], [-1.93, -5.73, 40.0], [-0.88, -6.74, 39.02], [0.08, -3.68, 38.31], [0.23, -5.58, 38.26], [-1.98, -7.88, 38.14], [-3.82, -7.73, 36.41], [-0.02, -7.97, 36.31], [-1.87, -7.77, 36.22], [-0.91, -4.71, 35.61], [0.12, -5.73, 34.65], [-1.93, -7.85, 34.35], [-0.92, -8.88, 33.33], [0.1, -5.74, 32.84], [0.22, -7.67, 32.58], [-6.07, -5.89, 32.61]], "largest_force_eV_per_A": 0.033}, "run_times": ["structure search with the learned potential PET-MAD and D3 (272 atoms): 739 s on 16 vCPUs (Intel Xeon).", "r²SCAN+rVV10 potentials and edges of a bulk crystal in our DFT code, 2 runs (4 to 10 atoms): 5 to 8 s each on 16 vCPUs (Intel Xeon).", "HSE06 band edges of a bulk crystal in our DFT code, 2 runs (4 to 10 atoms): 13 to 27 s each on 16 vCPUs (AMD EPYC, Intel Xeon).", "r²SCAN+rVV10 relaxation of a slab in our DFT code, 3 runs (72 to 272 atoms): 55 to 438 s each on 16 vCPUs (AMD EPYC).", "r²SCAN+rVV10 single point of a slab in our DFT code, 3 runs (72 to 272 atoms): 53 to 490 s each on 16 vCPUs (AMD EPYC)."]}